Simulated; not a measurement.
{"property": "local vibrational modes of a defect", "host": "polar orthorhombic HfO₂", "formula": "HfO2", "defect": "Ta on a site of Hf paired with an interstitial H", "symbol": "Ta_Hf–H_i", "charge": "-3", "space_group_of_the_host": "Pca2_1", "series": ["Local modes of an interstitial H paired with another defect, in polar orthorhombic HfO₂", "Local modes of Ta_Hf–H_i in polar orthorhombic HfO₂, by charge", "Local modes of Ta_Hf–H_i(-3) across hosts"], "method": "Every value is calculated by DFT, and not measured, in the plane-wave PAW program VASP 6.6.1, and is in the meta-GGA r²SCAN unless it's under another method's name. The cell has 96 sites, on the lattice of r²SCAN in our DFT code, with one mean-value k-point, a cutoff of 500 eV and the PAW files H_GW, Hf_sv_GW, O_GW_new and Ta_sv_GW. Its charge has a uniform background, and its forces no correction for that. Each run began with a rough one in PBEsol, from neutral atoms, whose mismatch in charge can set off a BRMIX warning there. The form and spin that it starts from were the lowest at this charge in HSE06, in a search of many sites, shapes and spins in our DFT code, on an earlier build, in which this charge is stable for some Fermi levels. That leaves out states whose carrier spreads into the host's bands. Such a search misses a lower form in about 4% of cases. r²SCAN relaxed that start, and moved the light atom (H#1) by ±0.02 Å along three axes. The other force constants began as the perfect supercell's in r²SCAN, with guessed springs for new bonds. Those that a local mode needs were then calculated, by further moves along it, until at least 95% of it lay along calculated moves. That analysis is by our own code. To compare methods, the screened hybrid HSE06 and the GGAs PBEsol and RPBE were each set to relax the defect in that cell, and to move it there along the highest of those modes, up to three (only the highest of a degenerate set), allowing for a small change in their shape. All keep that one lattice. Each method's own would change its values. There is no dispersion term, spin–orbit coupling, temperature or zero-point expansion of the lattice.", "lab_check": "For modes of H, r²SCAN passed a check against 43 measured lines, mostly stretches, in Si, Ge, III–V and II–VI compounds and oxides. Taking the anharmonic fundamental where one is given, it was 3.3% off on average and 12% at worst, and its changes between defects in one host were 15% off, with the right sign in all 61 that were over 3%. Ten of those stretches have only a harmonic value, which was 5% too high on average. With the same anharmonic shifts, HSE06 was about 4% off (mostly too high), PBEsol 6% (mostly too low) and RPBE 3%. Over both H and heavier atoms, 45 isotope shifts were 4.6% off. Most of the measured lines were read in abstracts, reviews and tables, and no mode in a gap of the host's bands was among them.", "known_error": "In 95 defects in oxides, nitrides and other crystals with wide gaps, a cell of about twice this size changed local modes by 0.5% on average and 2.6% at most, but for one that relaxed otherwise. A 2×2×2 k-mesh changed those of about 120 defects by 0.2% on average and 3% at most. Harder PAW files at 950 eV changed 115 defects' modes by 0.5% on average and 7% at most. Moving every atom changed three defects' by at most 0.2%. A mode near a band's edge can count as local in one cell and not in another, and one can be missed if it's weakly localised, above all in a gap, or if it lies mostly on a displaced neighbour. Under 1,000 cm⁻¹ HSE06's values, which come from its forces, are now and then rough. ", "definitions": "A local mode here lies outside the perfect crystal's phonon bands (over 1% above their top, or in a gap and 2.5% clear of them), and has at least 30% of its kinetic energy on the light atoms and their neighbours. The defect's other atoms may have modes of their own, which are given apart, and only where they were calculated and lie over 2% above the bands. The point group is that of the atoms within about 3 Å of the defect, to 0.05 Å. Modes that it makes degenerate are given as one, at their mean, since the cell's shape and its k-points can split them, and can lower the point group too. Wavenumbers are harmonic unless they're called anharmonic, and are for each element's commonest isotope. Whether a mode shows in infrared absorption or Raman scattering isn't calculated. A light atom's force constants and own wavenumbers are with every other atom held, along its three principal axes, and aren't lines of a spectrum. Its quartiles are those of the wavenumbers among which its kinetic energy along that axis is shared once all atoms move. Inside the host's bands these are rough, since they rest mostly on the perfect crystal's force constants, and are no sharp lines. A small v is a vacancy.", "structure_in_r²SCAN": {"shape": "One Ta lies 0.57 Å from a 7-fold site of Hf, with 1 H at 1.79 Å and 6 O at 2.11 to 2.32 Å. One H lies between the sites, with 1 Ta at 1.79 Å, 2 Hf at 2.03 to 2.19 Å and 4 O at 2.07 to 2.34 Å. Those two atoms are 1.79 Å apart. Of the host's other atoms, these have drawn together: O–Hf from 3.25 to 2.63 Å and Hf–O from 3.42 to 2.69 Å.", "point_group": "C1", "atoms_Å": {"H#1": "0.000 0.000 0.000", "Ta#2": "-0.029 -1.737 -0.417", "Hf#3": "-0.724 0.594 1.798", "O#4": "0.887 1.778 0.571", "O#5": "-0.058 -1.350 1.713", "Hf#6": "2.079 0.452 -0.536", "O#7": "-1.407 -0.512 -1.607", "O#8": "0.149 4.031 1.102", "O#9": "1.149 -0.788 -1.883"}, "largest_force_left_eV/Å": 0.009}, "electrons_in_r²SCAN": {"net_spin_μB": 1, "moments_in_the_atoms'_spheres_μB": {"Ta#2": 0.67}, "least_gap_within_one_spin_at_the_k_point_eV": 1.25, "energies_of_other_net_spins_above_it_unrelaxed_eV": {"3 μB": 1.87}}, "top_of_the_host's_phonon_bands_in_r²SCAN": "786 cm⁻¹, from the force constants of a perfect cell of 144 sites. Those lack the long-range field of the longest longitudinal optical waves, which may lie higher, or in a gap. Without that field a gap among the optical bands can also close, and a mode in it then isn't listed.", "local_modes": [{"r²SCAN_wavenumber_cm⁻¹": 1918, "degeneracy": 1, "lies": "144% above the host's phonon bands", "shares_of_its_kinetic_energy": {"H#1": 0.99}, "moves_for_a_longest_of_1": {"H#1": "0.12 0.93 0.35"}, "changes_of_bonds_with_those_moves": {"H#1–Ta#2": 0.99, "H#1–Hf#3": -0.54, "H#1–O#4": -0.96, "H#1–O#5": 0.3, "H#1–Hf#6": -0.22, "H#1–O#7": 0.55}, "isotopes_in_r²SCAN": [{"change": "D in place of H at H#1", "wavenumber_cm⁻¹": 1363, "shift_cm⁻¹": -555.1, "ratio_of_H's_to_D's": 1.407}], "by_method_cm⁻¹": {"r²SCAN": 1918, "HSE06": 1895, "PBEsol": 1863, "RPBE": 1912}, "methods'_range_as_%_of_their_mean": 2.9}, {"r²SCAN_wavenumber_cm⁻¹": 1327, "degeneracy": 1, "lies": "69% above the host's phonon bands", "shares_of_its_kinetic_energy": {"H#1": 0.97}, "moves_for_a_longest_of_1": {"H#1": "0.10 0.34 -0.93"}, "changes_of_bonds_with_those_moves": {"H#1–Ta#2": 0.12, "H#1–Hf#3": 0.76, "H#1–O#5": 0.98, "H#1–Hf#6": -0.39, "H#1–O#7": -0.55}, "isotopes_in_r²SCAN": [{"change": "D in place of H at H#1", "wavenumber_cm⁻¹": 955, "shift_cm⁻¹": -371.5, "ratio_of_H's_to_D's": 1.389}], "by_method_cm⁻¹": {"r²SCAN": 1327, "HSE06": 1325, "PBEsol": 1256, "RPBE": 1287}, "methods'_range_as_%_of_their_mean": 5.4}, {"r²SCAN_wavenumber_cm⁻¹": 798, "degeneracy": 1, "lies": "1% above the host's phonon bands, but so near them that the longest longitudinal optical waves, which the cell lacks, may reach it", "shares_of_its_kinetic_energy": {"H#1": 0.41, "O#4": 0.12, "O#8": 0.08, "O#9": 0.08, "O#5": 0.04, "O#7": 0.02}, "moves_for_a_longest_of_1": {"H#1": "-0.97 0.19 -0.12", "O#4": "-0.02 0.11 0.07", "O#5": "-0.05 0.06 0.00", "O#7": "0.01 0.02 0.05", "O#8": "0.05 -0.10 -0.03", "O#9": "0.01 -0.06 -0.09"}, "changes_of_bonds_with_those_moves": {"H#1–Ta#2": 0.14, "H#1–Hf#3": -0.29, "H#1–O#4": 0.4, "H#1–O#5": 0.15, "H#1–Hf#6": 0.86, "H#1–O#7": -0.72}, "isotopes_in_r²SCAN": [{"change": "D in place of H at H#1", "no_value": "It then mixes with other modes, or no longer counts as local."}], "by_method_cm⁻¹": {"r²SCAN": 798, "HSE06": 806, "PBEsol": 772, "RPBE": 780}, "methods'_range_as_%_of_their_mean": 4.3}], "light_atoms_in_r²SCAN": [{"atom": "H#1", "neighbours_Å": {"Ta#2": 1.786, "Hf#3": 2.027, "O#4": 2.068, "O#5": 2.182, "Hf#6": 2.194, "O#7": 2.196}, "principal_axes": [{"axis": "0.12 0.93 0.35", "force_constant_eV/Å²": 13.5, "own_wavenumber_cm⁻¹": 1910, "quartiles_cm⁻¹": [1920, 1920, 1920]}, {"axis": "0.09 0.34 -0.93", "force_constant_eV/Å²": 6.37, "own_wavenumber_cm⁻¹": 1311, "quartiles_cm⁻¹": [1330, 1330, 1330]}, {"axis": "0.99 -0.14 0.05", "force_constant_eV/Å²": 1.94, "own_wavenumber_cm⁻¹": 723, "quartiles_cm⁻¹": [680, 770, 800]}], "harmonic_zero_point_energy_saved_by_D_meV": 71}], "bonds_by_method_Å": {"H#1–Ta#2": {"r²SCAN": 1.786, "HSE06": 1.792, "PBEsol": 1.796, "RPBE": 1.787}}, "host_crystal": {"primitive_cell_Å": ["0.0000 5.0301 0.0000", "0.0000 0.0000 5.0588", "5.2461 0.0000 0.0000"], "supercell_matrices": {"96 sites": [[0, 0, 2], [1, 2, 0], [-2, 0, 1]]}}, "run_times": ["r²SCAN relaxation, force constants and local modes, in VASP, in the small cell (97 atoms): 5,719 s on 32 vCPUs (Intel Xeon).", "HSE06 relaxation and displacements, in VASP, in the small cell (97 atoms): 32,441 s on 32 vCPUs (Intel Xeon).", "PBEsol relaxation and displacements, in VASP, in the small cell (97 atoms): 1,856 s on 32 vCPUs (Intel Xeon).", "RPBE relaxation and displacements, in VASP, in the small cell (97 atoms): 2,026 s on 32 vCPUs (AMD EPYC).", "r²SCAN single point at another spin, in VASP, in the small cell (97 atoms): 286 s on 32 vCPUs (AMD EPYC)."]}